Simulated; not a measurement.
{"material": "P-4m2 CdZnTe₂(100) [zincblende (110)] on P6₃/mmc SrCuAs(10-10)", "family": "junctions of semiconductors and insulators", "design": {"substrate": "SrCuAs", "film": "CdZnTe2", "fit": 1}, "method": "One abrupt interface between two stoichiometric slabs in vacuum, at 0 K, with the film strained to the substrate. Indices are on the axes of each space group's standard setting. Each crystal was relaxed beforehand in r²SCAN+rVV10 in VASP. The learned potential PET-MAD ranked its faces and endings, and with D3 chose the arrangement, and but for magnetic metals and some other magnets set the film's thinning and inner displacements and each slab's far face, which DFT holds as they are. r²SCAN+rVV10 in our DFT code (PAW, 480 eV, dipole correction) relaxed up to 6 Å on each side of the interface, and the same atoms of each slab alone, for up to three pairs of endings. The values are those of the pair with the highest work of separation less the cost of its two cuts, which is the potential's less what the bare slabs gain in DFT. Band edges are those of the unstrained bulk crystals in HSE06, plus any spin–orbit shift from r²SCAN in VASP, lined up by the atoms' potentials in each slab's middle, and followed to the interface along any field there.", "check_against_measurements": {"summary": "The valence offsets were compared with published measurements on 103 pairs, whatever face was measured, and the conduction offsets on 40, many of them derived from measured gaps. They were 0.91 and 0.93 eV off (root mean square). Half of the valence offsets were within 0.38 eV, but 19 missed by over 1 eV, and the worst by 3.9 eV. Sorted afterwards, those with a face that is said to be made neutral by a partly filled plane, or with a warning of a field, did no better than predicting no change, and those with a gap of over 6 eV were about 1.2 eV off. The work and the dipole are unchecked. About a fifth of the library was added after this comparison: most of its magnets, ordered alloys and semimetals, every crystal of over 24 atoms, and those with Pr, Nd or a noble gas.", "properties": {"valence offset": {"bar": "missed, with a mean error in a change of 0.92 eV, against a bar of 0.35 and 1.76 for predicting no change", "least_change_taken_as_resolved": "0.95 eV"}, "conduction offset": {"bar": "missed, with a mean error in a change of 0.70 eV, against a bar of 0.35 and 1.42 for predicting no change", "least_change_taken_as_resolved": "0.95 eV"}}}, "warnings": ["Under this face, CdZnTe₂'s ordered cell has planes with unlike shares of Cd and Zn, where a random alloy's are alike. So its bare levels and the values belong to this ordering and ending, and needn't be the alloy's.", "CdZnTe₂ is a small ordered cell, which stands for a crystal whose mixed atoms are usually disordered. Its gap and band edges may differ from a random one's by a few tenths of an eV.", "Nothing tests how far the two crystals would react in time, or whether this interface could be grown. Other faces, endings or oxygen contents can give very different values."], "caution": "Some of these results are doubtful; see the notes after them.", "substrate": {"formula": "SrCuAs", "space_group": "P6_3/mmc", "lattice_lengths_A": [4.242, 4.242, 8.512], "face": "(10-10)", "cells_in_the_ending": 1, "outer_planes_before_relaxing": "Cu, As at 1.2 Å, Sr₂ at 2.4 Å", "on_the_relaxed_bare_face": "each element's outermost atom lies at a depth of 0.0 Å for Cu, 0.8 Å for As and 2.1 Å for Sr", "hse06_gap_eV": 0.52, "r2scan_rvv10_gap_without_spin_orbit_coupling_eV": 0.11, "spin_orbit_coupling_included": true, "bare_ionisation_energy_eV": 3.52, "bare_electron_affinity_eV": 3.0}, "film": {"formula": "CdZnTe2", "space_group": "P-4m2", "lattice_lengths_A": [4.431, 4.431, 6.381], "face": "(100)", "cells_in_the_ending": 1, "outer_planes_before_relaxing": "CdTe, ZnTe at 2.2 Å", "on_the_relaxed_bare_face": "each element's outermost atom lies at a depth of 0.0 Å for Te, 0.8 Å for Cd and 2.3 Å for Zn", "note": "The lattice lengths are the unstrained crystal's, and the bare levels the strained film's.", "hse06_gap_eV": 1.53, "r2scan_rvv10_gap_without_spin_orbit_coupling_eV": 1.36, "spin_orbit_coupling_included": true, "bare_ionisation_energy_eV": 5.28, "bare_electron_affinity_eV": 3.75}, "fit": "4 cells of CdZnTe₂(100) on 3 of SrCuAs(10-10), with [010] along [0001], in 108.3 Å² and 188 atoms; the film is strained by −0.3% and −3.9% in the plane and +1.5% along its normal", "values": {"valence_offset_eV": -1.43, "conduction_offset_eV": -0.43, "work_of_separation_J_per_m2": 0.55, "shortest_distance_across_A": 2.52, "interface_dipole_eV": 0.32, "alignment": "staggered (type II), with the lower conduction edge in CdZnTe₂ and the higher valence edge in SrCuAs"}, "standard_errors": {"valence_offset_eV": 0.2, "conduction_offset_eV": 0.2, "interface_dipole_eV": 0.2}, "definitions": {"valence_offset_eV": "The film's valence edge less the substrate's.", "conduction_offset_eV": "The film's conduction edge less the substrate's.", "work_of_separation_J_per_m2": "The energy to part the interface into two relaxed slabs, with the film still strained.", "shortest_distance_across_A": "The shortest distance between an atom of the substrate and one of the film.", "interface_dipole_eV": "How far joining raises the film's levels against the substrate's, from where a common vacuum level puts them.", "standard_errors": "Rough allowances for tied endings, a field in a slab, charge in r²SCAN's bands or a semimetal's gap on the k-mesh. They aren't statistical, and leave out the method's own error."}, "search": ["the learned potential PET-MAD, with D3's dispersion, relaxed 32 placings of 2 pairs of endings, and has a work of separation of 0.63 J/m² for this one", "SrCuAs ends, before relaxing and in one cell of its face, in Cu, As at 1.2 Å, Sr₂ at 2.4 Å", "CdZnTe₂ ends, before relaxing and in one cell of its face, in CdTe, ZnTe at 2.2 Å", "CdZnTe₂'s indices are on its ordered cell's axes, and its (100) is the (110) face of its parent zincblende"], "other_endings": ["in the same DFT with CdZnTe₂ ending in ZnTe, CdTe at 2.2 Å, which ranks 0.04 J/m² behind: valence offset −1.45 eV, conduction offset −0.44 eV, dipole +0.41 eV and work of separation 0.51 J/m², with a bare ionisation energy of 5.38 eV for CdZnTe₂ and Zn–Cu nearest across (its joined cell's furthest atom, of Zn, moved 0.97 Å; less sure, for charge in r²SCAN's own bands)"], "bonding": "shortest distance across 2.52 Å (Cd–Cu, the film's atom first); contacts within 1.17 times their covalent radii and 0.7 Å of both atoms' shortest: Cd–Cu 3.7 per nm² at 2.52–2.99 Å, Te–Cu 3.7 per nm² at 2.64–2.79 Å, Cd–As 1.8 per nm² at 2.71–2.88 Å", "structure": {"cell_A": [[0.0, 8.512, 0.0], [-12.726, 0.0, 0.0], [0.0, 0.0, 60.48]], "symbols": "Cu As Sr Sr Cu As Cu As Sr Sr Cu As Cu As Sr Sr Cu As Cu As Sr Sr Cu As Cu As Sr Sr Cu As Cu As Sr Sr As Cu Cu As Sr Sr Cu As Cu As Sr Sr Cu As Cu As Sr Sr Cu As Cu As Sr Sr Cu As Cu As Sr Sr Cu As Cu As Sr Sr As Cu Cu As Sr Sr Cu As Cu As Sr Sr Cu As Cu As Sr Sr Cu As Cu As Sr Sr Cu As Cu As Sr Sr Cu As Cu As Sr Sr As Cu Zn Te Cd Te Zn Te Cd Te Zn Te Cd Te Zn Te Cd Te Zn Te Cd Te Zn Te Cd Te Zn Te Cd Te Zn Te Cd Te Zn Te Cd Te Zn Te Cd Te Zn Te Cd Te Zn Te Cd Te Zn Te Cd Te Zn Te Cd Te Zn Te Cd Te Zn Te Cd Te Zn Te Cd Te Zn Te Cd Te Zn Te Cd Te Zn Te Cd Te", "substrate_atoms": 108, "positions_from_the_learned_potential_A": [[-6.36, 6.38, 7.9], [-8.48, 6.38, 8.73], [-6.36, 0.02, 10.0], [-6.36, 4.23, 10.0], [-4.24, 6.38, 11.17], [-4.24, 2.13, 11.13], [-6.36, 2.13, 12.39], [-6.36, 6.38, 12.38], [-8.48, 0.0, 13.61], [-8.48, 4.26, 13.61], [-6.36, 6.38, 14.84], [-6.36, 2.13, 14.84], [-8.48, 2.13, 16.06], [-8.48, 6.38, 16.06], [-6.36, 0.0, 17.28], [-6.36, 4.26, 17.28], [-4.24, 6.38, 18.51], [-4.24, 2.13, 18.51], [-6.36, 2.13, 19.73], [-6.36, 6.38, 19.73], [-8.48, 0.0, 20.96], [-8.48, 4.26, 20.96], [-6.36, 6.38, 22.18], [-6.36, 2.13, 22.18], [-8.48, 2.13, 23.41], [-8.48, 6.38, 23.41], [-6.38, 8.49, 24.62], [-6.38, 4.28, 24.62], [-4.25, 6.39, 25.84], [-4.24, 2.13, 25.79], [-6.35, 2.13, 26.96], [-6.37, 6.39, 27.1], [-8.48, 8.47, 28.41], [-8.48, 4.3, 28.41], [-6.34, 2.13, 29.33], [-8.49, 2.13, 30.59], [-2.12, 6.38, 7.9], [-4.24, 6.38, 8.73], [-2.12, 0.02, 10.0], [-2.12, 4.23, 10.0], [-0.0, 6.38, 11.17], [-12.72, 2.13, 11.13], [-2.12, 2.13, 12.39], [-2.12, 6.38, 12.38], [-4.24, 0.0, 13.61], [-4.24, 4.26, 13.61], [-2.12, 6.38, 14.84], [-2.12, 2.13, 14.84], [-4.24, 2.13, 16.06], [-4.24, 6.38, 16.06], [-2.12, 0.0, 17.28], [-2.12, 4.26, 17.28], [-0.0, 6.38, 18.51], [-0.0, 2.13, 18.51], [-2.12, 2.13, 19.73], [-2.12, 6.38, 19.73], [-4.24, 0.0, 20.96], [-4.24, 4.26, 20.96], [-2.12, 6.38, 22.18], [-2.12, 2.13, 22.18], [-4.24, 2.13, 23.41], [-4.24, 6.38, 23.41], [-2.1, 8.49, 24.61], [-2.1, 4.28, 24.61], [-12.71, 6.39, 25.89], [-12.71, 2.13, 25.84], [-2.12, 2.13, 26.92], [-2.12, 6.38, 27.08], [-4.23, 8.48, 28.19], [-4.23, 4.29, 28.19], [-2.18, 2.13, 29.25], [-4.21, 2.13, 30.31], [-10.6, 6.38, 7.9], [-0.0, 6.38, 8.73], [-10.6, 0.02, 10.0], [-10.6, 4.23, 10.0], [-8.49, 6.38, 11.17], [-8.48, 2.13, 11.13], [-10.6, 2.13, 12.39], [-10.61, 6.38, 12.38], [-12.73, 0.0, 13.61], [-12.73, 4.26, 13.61], [-10.6, 6.38, 14.84], [-10.6, 2.13, 14.84], [-12.73, 2.13, 16.06], [-12.73, 6.38, 16.06], [-10.6, 0.0, 17.28], [-10.6, 4.26, 17.28], [-8.48, 6.38, 18.51], [-8.48, 2.13, 18.51], [-10.6, 2.13, 19.73], [-10.6, 6.38, 19.73], [-12.73, 0.0, 20.96], [-12.73, 4.26, 20.96], [-10.6, 6.38, 22.18], [-10.6, 2.13, 22.18], [-12.73, 2.13, 23.41], [-12.73, 6.38, 23.41], [-10.6, 8.49, 24.65], [-10.6, 4.28, 24.65], [-8.5, 6.39, 25.9], [-8.49, 2.13, 25.87], [-10.61, 2.13, 27.02], [-10.61, 6.38, 27.15], [-0.05, 8.46, 28.4], [-0.05, 4.31, 28.4], [-10.62, 2.12, 29.44], [-0.18, 2.13, 30.49], [-2.59, 0.0, 51.74], [-3.78, 6.39, 52.58], [-5.25, 6.38, 50.2], [-0.71, 8.51, 49.98], [-2.19, 8.5, 47.82], [-3.71, 6.37, 47.82], [-5.36, 6.37, 45.57], [-0.79, 8.5, 45.57], [-2.19, 8.5, 43.32], [-3.71, 6.37, 43.32], [-5.36, 6.37, 41.07], [-0.79, 8.5, 41.07], [-2.19, 8.5, 38.83], [-3.71, 6.37, 38.83], [-5.23, 6.38, 36.52], [-0.97, 0.01, 36.47], [-2.16, 0.06, 34.04], [-3.67, 6.38, 34.14], [-5.99, 6.39, 32.72], [-0.58, 8.49, 31.95], [-8.96, 0.0, 51.74], [-10.14, 6.39, 52.58], [-11.61, 6.38, 50.2], [-7.07, 8.51, 49.98], [-8.56, 8.5, 47.82], [-10.07, 6.37, 47.82], [-11.73, 6.37, 45.57], [-7.15, 8.5, 45.57], [-8.56, 8.5, 43.32], [-10.07, 6.37, 43.32], [-11.73, 6.37, 41.07], [-7.15, 8.5, 41.07], [-8.56, 8.5, 38.83], [-10.07, 6.37, 38.83], [-11.97, 6.38, 36.79], [-7.0, 0.02, 36.65], [-8.56, 0.02, 34.59], [-10.02, 6.4, 34.81], [-11.75, 6.4, 32.76], [-7.76, 8.43, 32.09], [-2.59, 4.26, 51.74], [-3.78, 2.13, 52.58], [-5.25, 2.12, 50.2], [-0.71, 4.25, 49.98], [-2.19, 4.24, 47.82], [-3.71, 2.12, 47.82], [-5.36, 2.11, 45.57], [-0.79, 4.24, 45.57], [-2.19, 4.24, 43.32], [-3.71, 2.12, 43.32], [-5.36, 2.11, 41.07], [-0.79, 4.24, 41.07], [-2.19, 4.24, 38.83], [-3.71, 2.12, 38.83], [-5.16, 2.13, 36.45], [-0.97, 4.23, 36.47], [-2.16, 4.19, 34.04], [-3.8, 2.13, 33.93], [-6.05, 2.15, 32.2], [-0.57, 4.3, 31.94], [-8.96, 4.26, 51.74], [-10.14, 2.13, 52.58], [-11.61, 2.12, 50.2], [-7.07, 4.25, 49.98], [-8.56, 4.24, 47.82], [-10.07, 2.12, 47.82], [-11.73, 2.11, 45.57], [-7.15, 4.24, 45.57], [-8.56, 4.24, 43.32], [-10.07, 2.12, 43.32], [-11.73, 2.11, 41.07], [-7.15, 4.24, 41.07], [-8.56, 4.24, 38.83], [-10.07, 2.12, 38.83], [-11.92, 2.12, 36.74], [-7.0, 4.24, 36.65], [-8.57, 4.26, 34.59], [-10.06, 2.14, 34.65], [-11.04, 2.16, 32.15], [-7.78, 4.37, 32.08]], "relaxed_positions_A": [[-6.36, 6.38, 7.9], [-8.48, 6.38, 8.73], [-6.36, 0.02, 10.0], [-6.36, 4.23, 10.0], [-4.24, 6.38, 11.17], [-4.24, 2.13, 11.13], [-6.36, 2.13, 12.39], [-6.36, 6.38, 12.38], [-8.48, 0.0, 13.61], [-8.48, 4.26, 13.61], [-6.36, 6.38, 14.84], [-6.36, 2.13, 14.84], [-8.48, 2.13, 16.06], [-8.48, 6.38, 16.06], [-6.36, 0.0, 17.28], [-6.36, 4.26, 17.28], [-4.24, 6.38, 18.51], [-4.24, 2.13, 18.51], [-6.36, 2.13, 19.73], [-6.36, 6.38, 19.73], [-8.48, 0.0, 20.96], [-8.48, 4.26, 20.96], [-6.36, 6.38, 22.18], [-6.36, 2.13, 22.18], [-8.48, 2.13, 23.41], [-8.48, 6.38, 23.41], [-6.38, 8.49, 24.62], [-6.38, 4.28, 24.62], [-4.25, 6.39, 25.83], [-4.24, 2.13, 25.79], [-6.34, 2.13, 26.95], [-6.38, 6.39, 27.1], [-8.48, 8.47, 28.38], [-8.48, 4.31, 28.38], [-6.35, 2.13, 29.32], [-8.48, 2.13, 30.58], [-2.12, 6.38, 7.9], [-4.24, 6.38, 8.73], [-2.12, 0.02, 10.0], [-2.12, 4.23, 10.0], [-0.0, 6.38, 11.17], [-12.72, 2.13, 11.13], [-2.12, 2.13, 12.39], [-2.12, 6.38, 12.38], [-4.24, 0.0, 13.61], [-4.24, 4.26, 13.61], [-2.12, 6.38, 14.84], [-2.12, 2.13, 14.84], [-4.24, 2.13, 16.06], [-4.24, 6.38, 16.06], [-2.12, 0.0, 17.28], [-2.12, 4.26, 17.28], [0.0, 6.38, 18.51], [0.0, 2.13, 18.51], [-2.12, 2.13, 19.73], [-2.12, 6.38, 19.73], [-4.24, 0.0, 20.96], [-4.24, 4.26, 20.96], [-2.12, 6.38, 22.18], [-2.12, 2.13, 22.18], [-4.24, 2.13, 23.41], [-4.24, 6.38, 23.41], [-2.11, 8.5, 24.62], [-2.11, 4.27, 24.62], [-12.72, 6.39, 25.87], [-12.71, 2.13, 25.85], [-2.13, 2.13, 26.93], [-2.12, 6.39, 27.07], [-4.23, 8.46, 28.19], [-4.23, 4.31, 28.19], [-2.17, 2.13, 29.26], [-4.21, 2.13, 30.27], [-10.6, 6.38, 7.9], [-0.0, 6.38, 8.73], [-10.6, 0.02, 10.0], [-10.6, 4.23, 10.0], [-8.49, 6.38, 11.17], [-8.48, 2.13, 11.13], [-10.6, 2.13, 12.39], [-10.61, 6.38, 12.38], [-12.73, 0.0, 13.61], [-12.73, 4.26, 13.61], [-10.6, 6.38, 14.84], [-10.6, 2.13, 14.84], [-12.73, 2.13, 16.06], [-12.73, 6.38, 16.06], [-10.6, 0.0, 17.28], [-10.6, 4.26, 17.28], [-8.48, 6.38, 18.51], [-8.48, 2.13, 18.51], [-10.6, 2.13, 19.73], [-10.6, 6.38, 19.73], [-12.73, 0.0, 20.96], [-12.73, 4.26, 20.96], [-10.6, 6.38, 22.18], [-10.6, 2.13, 22.18], [-12.73, 2.13, 23.41], [-12.73, 6.38, 23.41], [-10.61, 8.49, 24.65], [-10.61, 4.28, 24.65], [-8.5, 6.39, 25.87], [-8.49, 2.13, 25.88], [-10.61, 2.13, 27.02], [-10.61, 6.39, 27.14], [-0.05, 8.46, 28.38], [-0.05, 4.31, 28.38], [-10.62, 2.13, 29.45], [-0.18, 2.13, 30.5], [-2.62, 0.01, 51.81], [-3.8, 6.4, 52.65], [-5.27, 6.39, 50.27], [-0.73, 8.52, 50.05], [-2.22, 8.51, 47.89], [-3.73, 6.38, 47.89], [-5.39, 6.38, 45.64], [-0.82, 8.51, 45.64], [-2.22, 8.51, 43.39], [-3.73, 6.38, 43.39], [-5.39, 6.38, 41.14], [-0.82, 8.51, 41.14], [-2.22, 8.51, 38.9], [-3.73, 6.38, 38.89], [-5.24, 6.39, 36.55], [-0.98, 0.01, 36.55], [-2.16, 0.07, 34.09], [-3.68, 6.38, 34.18], [-5.97, 6.39, 32.67], [-0.59, 8.52, 32.0], [-8.98, 0.01, 51.81], [-10.16, 6.4, 52.65], [-11.64, 6.39, 50.27], [-7.09, 8.52, 50.05], [-8.58, 8.51, 47.89], [-10.09, 6.38, 47.89], [-11.75, 6.38, 45.64], [-7.18, 8.51, 45.64], [-8.58, 8.51, 43.39], [-10.09, 6.38, 43.39], [-11.75, 6.38, 41.14], [-7.18, 8.51, 41.14], [-8.58, 8.51, 38.9], [-10.09, 6.38, 38.89], [-11.96, 6.38, 36.81], [-7.02, 0.02, 36.73], [-8.56, 0.02, 34.63], [-10.03, 6.39, 34.82], [-11.81, 6.39, 32.81], [-7.73, 8.45, 32.14], [-2.62, 4.27, 51.81], [-3.8, 2.14, 52.65], [-5.27, 2.14, 50.27], [-0.73, 4.27, 50.05], [-2.22, 4.26, 47.89], [-3.73, 2.13, 47.89], [-5.39, 2.12, 45.64], [-0.82, 4.25, 45.64], [-2.22, 4.26, 43.39], [-3.73, 2.13, 43.39], [-5.39, 2.12, 41.14], [-0.82, 4.25, 41.14], [-2.22, 4.26, 38.9], [-3.73, 2.13, 38.89], [-5.2, 2.13, 36.51], [-0.98, 4.24, 36.55], [-2.15, 4.19, 34.09], [-3.81, 2.13, 34.07], [-5.94, 2.13, 32.17], [-0.59, 4.26, 32.0], [-8.98, 4.27, 51.81], [-10.16, 2.14, 52.65], [-11.64, 2.14, 50.27], [-7.09, 4.27, 50.05], [-8.58, 4.26, 47.89], [-10.09, 2.13, 47.89], [-11.75, 2.12, 45.64], [-7.18, 4.25, 45.64], [-8.58, 4.26, 43.39], [-10.09, 2.13, 43.39], [-11.75, 2.12, 41.14], [-7.18, 4.25, 41.14], [-8.58, 4.26, 38.9], [-10.09, 2.13, 38.89], [-11.93, 2.13, 36.77], [-7.02, 4.24, 36.73], [-8.56, 4.25, 34.63], [-10.08, 2.13, 34.68], [-10.98, 2.14, 32.13], [-7.73, 4.32, 32.14]], "largest_force_eV_per_A": 0.015}, "notes_on_the_results": {"warnings": ["In r²SCAN's narrower gaps the two crystals' bands overlap, so charge that passes between them may make the offsets too small."]}, "run_times": ["structure search with the learned potential PET-MAD and D3 (188 atoms): 376 s on 16 vCPUs (AMD EPYC).", "r²SCAN+rVV10 potentials and edges of a bulk crystal in our DFT code, 2 runs (4 to 6 atoms): 5 to 8 s each on 16 vCPUs (AMD EPYC).", "HSE06 band edges of a bulk crystal in our DFT code, 2 runs (4 to 6 atoms): 8 to 10 s each on 16 vCPUs (AMD EPYC).", "r²SCAN+rVV10 relaxation of a slab in our DFT code, 5 runs (80 to 188 atoms): 61 to 1,610 s each on 16 vCPUs (AMD EPYC, Intel Xeon).", "r²SCAN+rVV10 single point of a slab in our DFT code (188 atoms): 446 s on 60 vCPUs (Intel Xeon).", "r²SCAN+rVV10 single point of a slab in our DFT code, 4 runs (80 to 188 atoms): 206 to 739 s each on 16 vCPUs (Intel Xeon)."]}